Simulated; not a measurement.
{"formula": "RuAs3O9", "space_group": "P-1", "property": "magnetic ordering temperature, exchange couplings and magnons", "method": {"name": "r²SCAN fit to collinear orders' energies, with a classical Monte Carlo", "program": "The DFT code and UppASD 6.0.2", "known_error": "On insulators in our tests, it came within a quarter of the measured ordering temperature for 8 of 17, and was mostly too high."}, "notes": ["These values belong to the calculated collinear order, which may well not be the real one, and another order would have others.", "The couplings are from the energies of collinear orders, with the relaxed crystal held. 16 runs were made, in cells of up to 52 atoms. The k-meshes have 24 to 48 points.", "The model leaves out anisotropy, which can hold a collinear order against a small gain.", "The Curie–Weiss temperature is much rougher than an ordering temperature, and can have the wrong sign where couplings compete.", "A coupling's neighbours are the number of such pairs that an atom of its first site has, on average.", "With the same couplings, quantum spins S would have mean-field and Curie–Weiss temperatures (S + 1)/S times as large as these classical ones.", "An element's sites are numbered as they come in the structure.", "The remaining notes are on the crystal's structure and ground state.", "r²SCAN can choose the wrong magnetic order, or give one to a crystal that really has none."], "caution": "Some of these results are doubtful; see the notes after them.", "structure": {"cell": {"a": 5.264, "b": 7.535, "c": 10.504, "alpha": 97.38, "beta": 92.92, "gamma": 92.53}, "sites": [["Ru", "1a", 0, 0, 0], ["Ru", "1g", 0, 0.5, 0.5], ["As", "2i", 0.2295, 0.3102, 0.2285], ["As", "2i", 0.4657, 0.039, 0.8212], ["As", "2i", 0.4931, 0.3403, 0.6361], ["O", "2i", 0.0727, 0.2544, 0.0871], ["O", "2i", 0.0679, 0.3006, 0.3595], ["O", "2i", 0.1569, 0.0669, 0.841], ["O", "2i", 0.1786, 0.3648, 0.6281], ["O", "2i", 0.3286, 0.8834, 0.058], ["O", "2i", 0.3384, 0.6486, 0.4917], ["O", "2i", 0.3695, 0.5238, 0.2259], ["O", "2i", 0.4603, 0.8702, 0.3185], ["O", "2i", 0.5005, 0.1851, 0.2379]], "relaxed_in": "r²SCAN", "starting_structure": "a guess, made by putting other elements into another crystal's structure, and relaxing or resizing it with learned potentials"}, "values": {"curie_temperature_K": null, "mean_field_temperature_K": null, "curie_weiss_temperature_K": -12, "model_keeps_the_order": false, "magnon_bandwidth_meV": null, "mean_spins_with_what_they_induce_μB": {"Ru1": 1.0, "Ru2": 1.0}, "chief_couplings": [{"pair": "Ru1–Ru1", "distance_Å": 5.26, "neighbours": 2, "spins": "parallel", "J_meV": -0.09}, {"pair": "Ru2–Ru2", "distance_Å": 5.26, "neighbours": 2, "spins": "parallel", "J_meV": -0.33}, {"pair": "Ru1–Ru2", "distance_Å": 6.06, "neighbours": 2, "spins": "opposed", "J_meV": -1.38}, {"pair": "Ru1–Ru2", "distance_Å": 7.74, "neighbours": 2, "spins": "opposed", "J_meV": 0.09}]}, "ground_state": {"method": "r²SCAN", "program": "dft", "energy_above_hull_meV_per_atom": 67, "magnetic_order": "ferrimagnetic"}, "notes_on_the_results": {"notes": ["They are fitted to E = −Σ J e·e over pairs of unit vectors, so a positive J favours parallel spins. There are 7 couplings, out to 7.7 Å, which take in those of longer bonds. Of the couplings, 3 are too small to tell from none, and taken as none. The fit misses the energies by 0.02 meV per spin, where those energies span 3.2 meV per spin. One of the orders lies 0.62 meV per spin below the calculated order.", "All of one atom's couplings add up to: Ru1 +2.41, Ru2 +1.92 meV. In such a sum each counts as positive where it favours this order. In the model, parallel spins lie 2.6 meV per spin above this order, with the structure held.", "Cooled in UppASD, the model ends in a spiral or canted state, 0.60 meV per spin below this order. That gain is 35.6% of the cooled state's energy. In that state the Ru2–Ru2 pairs at 5.26 Å that are parallel in this order have a mean cosine of −1.00, and the Ru1–Ru2 pairs at 7.74 Å that are opposed in this order have a mean cosine of +1.00.", "In a classical Monte Carlo (UppASD) the cooled state orders at 4.4 K, against 13 K in mean field. Since that state isn't the collinear order that was calculated, neither of its temperatures is given as a value. In one direction its order has next to no stiffness, since its layers or chains are hardly coupled or since couplings cancel, and a lone layer or chain of such spins never quite orders. So the Monte Carlo's figure is only an estimate: the temperature at which the order spreads across the finite sample that was simulated, or across one of its layers. Whether and where the real crystal orders would depend on its anisotropy and on quantum fluctuations, which are left out.", "The remaining notes are on the crystal's structure and ground state.", "Its opposed Ru moments are equal, as in an antiferromagnet, and it counts as ferrimagnetic only because no symmetry relates their sites.", "Without a U, the gap in r²SCAN of a compound with moments on an open d shell can be several times too narrow.", "The ground state leaves out spin–orbit coupling, which is strong on Ru, and can change or remove the moments, and with them the order and any gap."]}, "run_times": {"this_property": ["r²SCAN single point, 16 runs (spin-polarised): from 26 s (52 atoms, 24 k-points) to 94 s (52 atoms, 36 k-points) on 16 vCPUs (Intel Xeon), summing to 13 min.", "UppASD, classical Heisenberg Monte Carlo temperature scan with the model's ground state (2 spins and 6 couplings per cell, supercells of some thousands of spins): 36 s on 16 vCPUs (AMD EPYC).", "Together these used 3.8 vCPU-hours."]}}